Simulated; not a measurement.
{"formula": "LaNi9Ge2", "space_group": "I4_1/amd", "property": "Bader charges", "method": {"name": "r²SCAN, with Bader's analysis of the density", "program": "our DFT code", "known_error": "In our tests on over 100 crystals, our DFT code's and VASP's mean charges of an element differed by 0.01 e in the median, and by about 0.3 e at most, in perchlorates, where our DFT code's match a calculation with all the electrons."}, "notes": ["Sites are numbered by element in the order of the structure's list, and are given only where an element's atoms differ by 0.05 e or more.", "A Bader charge is not an oxidation state: in a salt it's usually smaller, and in an alloy it also counts how the atoms share the space.", "Our own script averages the atoms' charges, and gives any maximum of the density on a bond between two like atoms of a non-metal or metalloid to those atoms.", "Electrons between the atoms, as in an electride, count as an atom's unless the density has a maximum there."], "values": {"mean_charges_e": {"La": 1.56, "Ni": -0.19, "Ge": 0.07}, "charges_of_unlike_sites_e": {"Ni1": -0.09, "Ni2": -0.2}, "mean_basin_volumes_Å3": {"La": 19.2, "Ni": 12.0, "Ge": 13.0}}, "structure": {"origin_choice": 2, "cell": {"a": 9.899, "c": 6.258}, "sites": [["La", "4a", 0, 0.75, 0.125], ["Ni", "4b", 0, 0.25, 0.375], ["Ni", "32i", 0.1255, 0.0434, 0.1861], ["Ge", "8d", 0, 0, 0.5]], "relaxed_in": "r²SCAN", "starting_structure": "a guess, made by putting other elements into another crystal's structure, and relaxing or resizing it with learned potentials"}, "ground_state": {"method": "r²SCAN", "program": "our DFT code", "energy_above_hull_meV_per_atom": 8, "magnetic_order": "none"}, "run_times": {"this_property": ["Our DFT code, r²SCAN single point with Bader charges (24 atoms, 320 k-points): 56 s on 16 vCPUs (Intel Xeon)."]}}